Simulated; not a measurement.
{"series": "Local modes of N_O–Y_Hf in Hf₀.₅Zr₀.₅O₂ in hafnia's polar orthorhombic form, with Hf and Zr in alternate (001) planes, by charge", "what_changes": "the charge", "about": "These values are gathered from the members' own records, and the series may have further members that aren't given here. A pair of members is compared in the methods that have both. The methods disagree on it if two put it in opposite orders, each by more than any stated margin, and it's otherwise too close to tell if one is within that margin. Signs are counted likewise. A percentage is null where the mean size is within the margin. Agreement between methods doesn't show that they're right.", "quantities": [{"quantity": "the harmonic wavenumber of the highest local vibrational mode of the defect's light atoms and their neighbours, in cm⁻¹", "methods_and_checks": ["Plane-wave PAW DFT in VASP, by finite displacements, in cells of 64 to 224 sites. Each method relaxes the defect itself, on one fixed lattice. A mode counts as local only outside the host's phonon bands, so a defect with none may still vibrate faster than one whose mode lies in a gap between them. Another method's value is for the mode that is highest in r²SCAN, though it may not be that method's own highest. It's r²SCAN's value times their ratio, which may be from a smaller cell or fewer k-points. A small v is a vacancy. For modes of heavier atoms, r²SCAN passed a check against 45 measured lines in semiconductors, with none in an oxide. It found no mode for one. Its harmonic values of the rest were 2.0% off on average and 9% at worst, and its changes between defects in one host were 8% off, with the right sign in 269 of the 270 that were over 3%. HSE06 was about 2% off, and PBEsol and RPBE 3 to 4% too low."], "members": [{"member": "0", "note": "In r²SCAN it lies 5% above the host's phonon bands, but so near them that the longest longitudinal optical waves, which the cell lacks, may reach it. The light atom with the largest share is N (57%), which is nearest to O at 1.53 Å and Zr at 2.13 Å.", "r²SCAN": 823.0, "HSE06": 886.0, "PBEsol": 837.0, "RPBE": 806.0}, {"member": "+2", "note": "In r²SCAN it lies 20% above the host's phonon bands. The light atom with the largest share is N (65%), which is nearest to O at 1.46 Å and O at 1.47 Å.", "r²SCAN": 939.0, "HSE06": 999.0, "PBEsol": 938.0, "RPBE": 914.0}, {"member": "+3", "note": "In r²SCAN it lies 44% above the host's phonon bands. The light atom with the largest share is N (56%), which is nearest to O at 1.34 Å and O at 1.36 Å.", "r²SCAN": 1132.0, "HSE06": 1220.0, "PBEsol": 1106.0, "RPBE": 1089.0}], "agreement": {"margin": 10.0, "all methods": {"on_each_member's_sign": {"agree": 3, "disagree": 0}, "on_each_pair's_order": {"agree": 3, "disagree": 0}}, "HSE06 against r²SCAN": {"on_each_member's_sign": {"agree": 3, "disagree": 0}, "on_each_pair's_order": {"agree": 3, "disagree": 0}, "mean_difference": 70.3, "mean_absolute_difference_as_percent_of_the_mean_size": 7.3, "mean_absolute_difference_in_changes_between_members_as_percent_of_their_mean_size": 9.1}, "PBEsol against r²SCAN": {"on_each_member's_sign": {"agree": 3, "disagree": 0}, "on_each_pair's_order": {"agree": 3, "disagree": 0}, "mean_difference": -4.33, "mean_absolute_difference_as_percent_of_the_mean_size": 1.4, "mean_absolute_difference_in_changes_between_members_as_percent_of_their_mean_size": 12.9}, "RPBE against r²SCAN": {"on_each_member's_sign": {"agree": 3, "disagree": 0}, "on_each_pair's_order": {"agree": 3, "disagree": 0}, "mean_difference": -28.3, "mean_absolute_difference_as_percent_of_the_mean_size": 2.9, "mean_absolute_difference_in_changes_between_members_as_percent_of_their_mean_size": 8.4}}}]}